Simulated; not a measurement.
{"material": "I4/mmm WSi₂(110) on P6₃mc ZnS(0001)A [4H polytype]", "family": "metals on semiconductors and insulators", "design": {"substrate": "ZnS P6_3mc", "film": "WSi2", "fit": 1}, "method": "One abrupt interface between two stoichiometric slabs in vacuum, at 0 K, with the film strained to the substrate. Indices are on the axes of each space group's standard setting. Each crystal was relaxed beforehand in r²SCAN+rVV10 in VASP. The learned potential PET-MAD ranked its faces and endings, and with D3 chose the arrangement, and but for magnetic metals and some other magnets set the film's thinning and inner displacements and each slab's far face, which DFT holds as they are. r²SCAN+rVV10 in our DFT code (PAW, 480 eV, dipole correction) relaxed up to 6 Å on each side of the interface, and the same atoms of each slab alone, for up to three pairs of endings. The values are those of the pair with the highest work of separation less the cost of its two cuts, which is the potential's less what the bare slabs gain in DFT. Band edges are those of the unstrained bulk crystals in HSE06, plus any spin–orbit shift from r²SCAN in VASP, lined up by the atoms' potentials in each slab's middle, and followed to the interface along any field there.", "check_against_measurements": {"summary": "The barriers were compared with published measurements on 249 pairs, whatever face was measured and with a pair's two barriers related by its measured gap, and were 0.45 eV off for electrons and 0.53 for holes (root mean square), with the largest misses on wide gaps. Their differences between two substrates under one metal beat predicting none, though for electrons only narrowly without the gaps of over 5 eV, but those between two metals on one substrate didn't: they were 0.44 eV off against 0.38, though 70% of those measured at 0.2 eV or more had the right sign. The works were compared with those of 62 pairs, mostly from liquid drops on ceramics or glass and then raised by 28% (the median by which the solid metals' calculated surface energies exceed their liquids' measured surface tensions), and were 0.76 J/m² too high on average, most of all on nitrides, SiC and diamond, and their differences were worse than predicting none (1.04 against 0.54 J/m²). The dipole is unchecked. Where two metals' barriers were calculated to differ by 0.65 eV or more, the measured difference was typically a third of that, so a ranking of metals is the calculation's, and may not hold in real contacts. The 25 electron barriers that were calculated at 0.6 eV or less, with 1.5 eV or more for holes, were 0.5 eV too low on average. About a fifth of the library was added after this comparison: most of its magnets, ordered alloys and semimetals, every crystal of over 24 atoms, and those with Pr, Nd or a noble gas. Eleven electron barriers with those metals, seven of them Cr's, were then 0.77 eV off, or 0.43 without Cr on BN, which was 2.2 eV too low. Three more were stopped unfinished.", "properties": {"electron barrier": {"bar": "missed, with an error in a change of substrate of 0.63 eV, against a bar of 0.40 and 1.31 for predicting no change", "least_change_taken_as_resolved": "0.65 eV"}, "hole barrier": {"bar": "missed, with an error in a change of substrate of 0.80 eV, against a bar of 0.40 and 1.71 for predicting no change", "least_change_taken_as_resolved": "0.8 eV"}}, "failed": {"a barrier's change between two metals on one substrate": "an error of 0.44 eV, against a bar of 0.40 and 0.38 for predicting no change", "work of separation": "an error in a change of 1.04 J/m², against a bar of 0.45 and 0.54 for predicting no change"}}, "warnings": ["Nothing tests how far the two crystals would react in time, or whether this interface could be grown. Other faces, endings or oxygen contents can give very different values."], "caution": "Some of these results are doubtful; see the notes after them.", "substrate": {"formula": "ZnS", "space_group": "P6_3mc", "lattice_lengths_A": [3.796, 3.796, 12.425], "face": "(0001)A", "cells_in_the_ending": 4, "outer_planes_before_relaxing": "S, Zn₄ at 2.3 Å", "on_the_relaxed_bare_face": "each element's outermost atom lies at a depth of 0.0 Å for S and 1.4 Å for Zn", "hse06_gap_eV": 3.44, "r2scan_rvv10_gap_without_spin_orbit_coupling_eV": 2.73, "spin_orbit_coupling_included": true, "bare_ionisation_energy_eV": 6.93, "bare_electron_affinity_eV": 3.49}, "film": {"formula": "WSi2", "space_group": "I4/mmm", "lattice_lengths_A": [3.204, 3.204, 7.795], "face": "(110)", "cells_in_the_ending": 1, "outer_planes_before_relaxing": "WSi₂, WSi₂ at 2.3 Å", "on_the_relaxed_bare_face": "each element's outermost atom lies at a depth of 0.0 Å for Si and 0.2 Å for W", "note": "The lattice lengths are the unstrained crystal's, and the bare levels the strained film's.", "bare_work_function_eV": 4.32}, "fit": "3 cells of WSi₂(110) on 4 of ZnS(0001)A, with [3-3-1] along [11-20], in 49.9 Å² and 118 atoms; the film is strained by −2.6% and −3.2% in the plane and +0.7% along its normal", "values": {"electron_barrier_eV": 2.34, "hole_barrier_eV": 1.1, "work_of_separation_J_per_m2": 1.38, "shortest_distance_across_A": 2.18, "interface_dipole_eV": -1.5}, "standard_errors": {"electron_barrier_eV": 0.07, "hole_barrier_eV": 0.07, "interface_dipole_eV": 0.05}, "definitions": {"electron_barrier_eV": "The substrate's conduction edge less the Fermi level.", "hole_barrier_eV": "The Fermi level less the substrate's valence edge.", "work_of_separation_J_per_m2": "The energy to part the interface into two relaxed slabs, with the film still strained.", "shortest_distance_across_A": "The shortest distance between an atom of the substrate and one of the film.", "interface_dipole_eV": "How far joining raises the film's levels against the substrate's, from where a common vacuum level puts them.", "standard_errors": "Rough allowances for tied endings, a field in a slab, charge in r²SCAN's bands or a semimetal's gap on the k-mesh. They aren't statistical, and leave out the method's own error."}, "search": ["the learned potential PET-MAD, with D3's dispersion, relaxed 32 placings of 2 pairs of endings, and has a work of separation of 1.53 J/m² for this one", "ZnS(0001)A is made neutral by a partly filled outer plane, and ends, before relaxing and in 4 cells of its face, in S, Zn₄ at 2.3 Å", "WSi₂ ends, before relaxing and in one cell of its face, in WSi₂, WSi₂ at 2.3 Å", "this ZnS is the 4H polytype, with four planes of anions to a repeat"], "other_endings": ["in the same DFT with ZnS ending in another arrangement of the same planes, which ranks 0.04 J/m² behind: electron barrier 2.21 eV, hole barrier 1.24 eV, dipole −1.40 eV and work of separation 1.39 J/m², with a bare ionisation energy of 6.96 eV for ZnS and Si–S nearest across (its joined cell's furthest atom, of S, moved 1.49 Å; less sure, for a rearranged joined cell and a rearranged bare slab)", "another pair of endings ties with the first, in this ranking or in the potential's alone, so its values could have come first"], "bonding": "shortest distance across 2.18 Å (Si–S, the film's atom first); contacts within 1.17 times their covalent radii and 0.7 Å of both atoms' shortest: Si–S 4.0 per nm² at 2.18–2.19 Å, W–S 4.0 per nm² at 2.60–2.73 Å, W–Zn 6.0 per nm² at 2.71–3.04 Å", "structure": {"cell_A": [[7.592, 0.0, 0.0], [-3.796, 6.575, 0.0], [0.0, 0.0, 50.4]], "symbols": "S S S Zn Zn Zn Zn S S S S Zn Zn Zn Zn S S S S Zn Zn Zn Zn S S S S Zn Zn Zn Zn S S S S Zn Zn Zn Zn S S S S Zn Zn Zn Zn S S S S Zn Zn Zn Zn S S S S Zn Zn Zn Zn S W Si Si W Si Si W Si Si W Si Si W Si Si W Si Si W Si Si W Si Si W Si Si W Si Si W Si Si W Si Si W Si Si W Si Si W Si Si W Si Si W Si Si W Si Si", "substrate_atoms": 64, "positions_from_the_learned_potential_A": [[1.86, 5.5, 6.68], [3.79, 2.16, 6.68], [-1.86, 5.51, 6.68], [3.79, 6.14, 7.61], [5.31, 3.52, 7.61], [3.8, 0.01, 7.56], [2.28, 3.52, 7.61], [-0.0, 0.02, 9.88], [-1.89, 3.28, 9.88], [3.8, 0.0, 9.9], [1.88, 3.28, 9.87], [5.68, 1.09, 10.66], [3.79, 4.39, 10.67], [1.91, 1.09, 10.66], [-0.0, 4.41, 10.66], [5.69, 1.1, 12.99], [3.8, 4.38, 12.99], [1.9, 1.1, 12.99], [0.0, 4.38, 12.99], [0.0, 0.0, 13.77], [-1.9, 3.29, 13.77], [0.0, 6.57, 13.77], [1.9, 3.29, 13.77], [0.0, 0.0, 16.1], [-1.9, 3.29, 16.1], [0.0, 6.57, 16.1], [1.9, 3.29, 16.1], [1.9, 5.48, 16.87], [3.8, 2.19, 16.87], [-1.9, 5.48, 16.87], [0.0, 2.19, 16.87], [1.9, 5.48, 19.2], [3.8, 2.19, 19.2], [-1.9, 5.48, 19.2], [0.0, 2.19, 19.2], [0.0, 0.0, 19.98], [-1.9, 3.29, 19.98], [0.0, 6.57, 19.98], [1.9, 3.29, 19.98], [0.0, 0.0, 22.31], [-1.9, 3.29, 22.31], [0.0, 6.57, 22.31], [1.9, 3.29, 22.31], [5.69, 1.1, 23.09], [3.8, 4.38, 23.09], [1.9, 1.1, 23.09], [0.0, 4.38, 23.09], [5.69, 1.12, 25.43], [3.77, 4.35, 25.36], [1.92, 1.09, 25.41], [0.0, 4.41, 25.44], [3.81, 6.53, 26.09], [-1.92, 3.34, 26.21], [3.82, 0.02, 26.31], [1.9, 3.29, 26.2], [3.64, 6.39, 28.35], [-1.95, 3.47, 28.54], [3.75, 0.08, 28.66], [1.88, 3.19, 28.54], [1.2, 5.02, 29.81], [3.86, 2.28, 29.62], [-2.05, 5.78, 29.5], [-0.11, 2.07, 28.61], [6.56, 1.29, 30.77], [2.81, 3.41, 43.52], [1.53, 1.2, 43.72], [4.08, 5.62, 43.72], [0.9, 0.12, 41.3], [3.44, 4.51, 41.38], [2.17, 2.31, 41.38], [2.8, 3.41, 39.08], [1.54, 1.21, 39.08], [4.07, 5.6, 39.08], [0.9, 0.12, 36.81], [3.44, 4.51, 36.81], [2.17, 2.31, 36.81], [2.8, 3.41, 34.58], [1.55, 1.22, 34.48], [4.07, 5.59, 34.49], [4.71, 2.3, 32.3], [3.43, 4.46, 32.13], [2.2, 2.34, 32.09], [6.6, 1.22, 43.52], [1.53, 5.58, 43.72], [0.29, 3.43, 43.72], [0.9, 4.51, 41.3], [-0.36, 2.32, 41.38], [5.96, 0.12, 41.38], [6.6, 1.22, 39.08], [1.54, 5.6, 39.08], [0.27, 3.41, 39.08], [0.9, 4.51, 36.83], [-0.36, 2.31, 36.83], [5.97, 0.12, 36.83], [6.6, 1.22, 34.58], [1.53, 5.59, 34.6], [0.28, 3.42, 34.61], [0.88, 0.12, 32.3], [-0.29, 2.43, 32.44], [5.91, 0.02, 32.43], [-0.99, 5.6, 43.52], [5.32, 3.39, 43.72], [4.08, 1.24, 43.72], [4.7, 2.32, 41.3], [3.44, 0.13, 41.38], [-1.63, 4.5, 41.38], [-1.0, 5.6, 39.08], [5.33, 3.41, 39.08], [4.07, 1.22, 39.08], [4.7, 2.31, 36.81], [3.43, 0.13, 36.81], [-1.63, 4.5, 36.81], [-1.0, 5.6, 34.58], [5.33, 3.42, 34.49], [4.06, 1.22, 34.49], [0.92, 4.52, 32.39], [3.4, 0.1, 32.15], [-1.61, 4.55, 32.06]], "relaxed_positions_A": [[1.86, 5.5, 6.68], [3.79, 2.16, 6.68], [-1.86, 5.51, 6.68], [3.79, 6.14, 7.61], [5.31, 3.52, 7.61], [3.8, 0.01, 7.56], [2.28, 3.52, 7.61], [-0.0, 0.02, 9.88], [-1.89, 3.28, 9.88], [3.8, 0.0, 9.9], [1.88, 3.28, 9.87], [5.68, 1.09, 10.66], [3.79, 4.39, 10.67], [1.91, 1.09, 10.66], [-0.0, 4.41, 10.66], [5.69, 1.1, 12.99], [3.8, 4.38, 12.99], [1.9, 1.1, 12.99], [0.0, 4.38, 12.99], [0.0, 0.0, 13.77], [-1.9, 3.29, 13.77], [0.0, 6.57, 13.77], [1.9, 3.29, 13.77], [0.0, 0.0, 16.1], [-1.9, 3.29, 16.1], [0.0, 6.57, 16.1], [1.9, 3.29, 16.1], [1.9, 5.48, 16.87], [3.8, 2.19, 16.87], [-1.9, 5.48, 16.87], [0.0, 2.19, 16.87], [1.9, 5.48, 19.2], [3.8, 2.19, 19.2], [-1.9, 5.48, 19.2], [0.0, 2.19, 19.2], [0.0, 0.0, 19.98], [-1.9, 3.29, 19.98], [0.0, 6.57, 19.98], [1.9, 3.29, 19.98], [0.0, 0.0, 22.31], [-1.9, 3.29, 22.31], [0.0, 6.57, 22.31], [1.9, 3.29, 22.31], [5.69, 1.1, 23.09], [3.8, 4.38, 23.09], [1.9, 1.1, 23.09], [0.0, 4.38, 23.09], [5.68, 1.12, 25.43], [3.77, 4.34, 25.37], [1.91, 1.09, 25.41], [0.0, 4.41, 25.45], [3.8, 6.53, 26.07], [-1.93, 3.34, 26.2], [3.8, 0.02, 26.3], [1.9, 3.29, 26.21], [3.61, 6.39, 28.33], [-1.97, 3.48, 28.54], [3.73, 0.08, 28.65], [1.87, 3.19, 28.55], [1.28, 5.1, 29.77], [3.86, 2.27, 29.59], [-2.09, 5.82, 29.51], [-0.13, 2.09, 28.6], [6.54, 1.27, 30.75], [2.82, 3.41, 43.59], [1.54, 1.2, 43.78], [4.09, 5.62, 43.79], [0.92, 0.12, 41.37], [3.45, 4.51, 41.44], [2.18, 2.31, 41.45], [2.81, 3.4, 39.14], [1.55, 1.21, 39.14], [4.08, 5.6, 39.15], [0.91, 0.12, 36.86], [3.45, 4.5, 36.84], [2.18, 2.31, 36.84], [2.81, 3.41, 34.59], [1.56, 1.21, 34.5], [4.09, 5.59, 34.5], [4.73, 2.28, 32.33], [3.44, 4.45, 32.15], [2.22, 2.34, 32.12], [6.61, 1.21, 43.59], [1.54, 5.58, 43.78], [0.3, 3.43, 43.79], [0.92, 4.5, 41.37], [-0.35, 2.32, 41.44], [5.97, 0.11, 41.45], [6.61, 1.21, 39.14], [1.55, 5.59, 39.14], [0.28, 3.41, 39.15], [0.91, 4.5, 36.88], [-0.35, 2.31, 36.87], [5.98, 0.12, 36.87], [6.61, 1.22, 34.6], [1.54, 5.58, 34.61], [0.29, 3.42, 34.62], [0.89, 0.13, 32.3], [-0.29, 2.42, 32.44], [5.93, 0.01, 32.44], [-0.98, 5.6, 43.59], [5.33, 3.39, 43.78], [4.09, 1.24, 43.79], [4.71, 2.31, 41.37], [3.45, 0.13, 41.44], [-1.62, 4.5, 41.45], [-0.98, 5.6, 39.14], [5.34, 3.4, 39.14], [4.08, 1.22, 39.15], [4.71, 2.31, 36.86], [3.44, 0.12, 36.84], [-1.62, 4.5, 36.85], [-0.98, 5.59, 34.59], [5.33, 3.42, 34.51], [4.07, 1.22, 34.51], [0.93, 4.51, 32.4], [3.41, 0.09, 32.18], [-1.6, 4.55, 32.1]], "largest_force_eV_per_A": 0.022}, "notes_on_the_results": {"known_limit": "Against measurements of liquid metals on crystals with a gap, this method's works of separation did worse than predicting no change. They are those of ideal, clean faces, and can be many times the measured ones, above all on diamond, SiC and nitrides. ", "warnings": ["ZnS's bare levels, and so the dipole, are those of its partly filled plane, and may be far from a real surface's. So may the line-up, where the crystals hardly bond.", "The joined cell has rearranged, moving an atom of S in ZnS by 1.7 Å, and another search could end elsewhere.", "Alone, the slab of ZnS has rearranged, moving an atom of S by 2.3 Å. Its bare levels are that slab's, and the work is measured against it."]}, "run_times": ["structure search with the learned potential PET-MAD and D3 (118 atoms): 296 s on 16 vCPUs (AMD EPYC).", "r²SCAN+rVV10 potentials and edges of a bulk crystal in our DFT code (8 atoms): 7 s on 16 vCPUs (AMD EPYC).", "HSE06 band edges of a bulk crystal in our DFT code (8 atoms): 20 s on 16 vCPUs (Intel Xeon).", "r²SCAN+rVV10 relaxation of a slab in our DFT code, 5 runs (54 to 118 atoms): 64 to 532 s each on 16 vCPUs (AMD EPYC, Intel Xeon).", "r²SCAN+rVV10 single point of a slab in our DFT code, 2 runs (118 atoms): 196 to 216 s each on 60 vCPUs (Intel Xeon).", "r²SCAN+rVV10 single point of a slab in our DFT code, 3 runs (54 to 64 atoms): 57 to 92 s each on 16 vCPUs (AMD EPYC)."]}